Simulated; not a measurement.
{"material": "Pm-3m RbCaF₃(100) on Pnnm In₄Te₃(010)", "family": "junctions of semiconductors and insulators", "design": {"substrate": "In4Te3", "film": "RbCaF3", "fit": 1}, "method": "One abrupt interface between two stoichiometric slabs in vacuum, at 0 K, with the film strained to the substrate. Indices are on the axes of each space group's standard setting. Each crystal was relaxed beforehand in r²SCAN+rVV10 in VASP. The learned potential PET-MAD ranked its faces and endings, and with D3 chose the arrangement, and but for magnetic metals and some other magnets set the film's thinning and inner displacements and each slab's far face, which DFT holds as they are. r²SCAN+rVV10 in our DFT code (PAW, 480 eV, dipole correction) relaxed up to 6 Å on each side of the interface, and the same atoms of each slab alone, for up to three pairs of endings. The values are those of the pair with the highest work of separation less the cost of its two cuts, which is the potential's less what the bare slabs gain in DFT. Band edges are those of the unstrained bulk crystals in HSE06, plus any spin–orbit shift from r²SCAN in VASP, lined up by the atoms' potentials in each slab's middle, and followed to the interface along any field there.", "check_against_measurements": {"summary": "The valence offsets were compared with published measurements on 103 pairs, whatever face was measured, and the conduction offsets on 40, many of them derived from measured gaps. They were 0.91 and 0.93 eV off (root mean square). Half of the valence offsets were within 0.38 eV, but 19 missed by over 1 eV, and the worst by 3.9 eV. Sorted afterwards, those with a face that is said to be made neutral by a partly filled plane, or with a warning of a field, did no better than predicting no change, and those with a gap of over 6 eV were about 1.2 eV off. The work and the dipole are unchecked. About a fifth of the library was added after this comparison: most of its magnets, ordered alloys and semimetals, every crystal of over 24 atoms, and those with Pr, Nd or a noble gas.", "properties": {"valence offset": {"bar": "missed, with a mean error in a change of 0.92 eV, against a bar of 0.35 and 1.76 for predicting no change", "least_change_taken_as_resolved": "0.95 eV"}, "conduction offset": {"bar": "missed, with a mean error in a change of 0.70 eV, against a bar of 0.35 and 1.42 for predicting no change", "least_change_taken_as_resolved": "0.95 eV"}}}, "warnings": ["Only those faces of In₄Te₃ that have small cells were tried, so it may have one of lower energy.", "Nothing tests how far the two crystals would react in time, or whether this interface could be grown. Other faces, endings or oxygen contents can give very different values."], "substrate": {"formula": "In4Te3", "space_group": "Pnnm", "lattice_lengths_A": [12.834, 15.778, 4.45], "face": "(010)", "cells_in_the_ending": 1, "outer_planes_before_relaxing": "InTe, In at 1.8 Å, Te at 2.7 Å", "on_the_relaxed_bare_face": "each element's outermost atom lies at a depth of 0.0 Å for Te and 0.4 Å for In", "hse06_gap_eV": 0.47, "r2scan_rvv10_gap_without_spin_orbit_coupling_eV": 0.36, "spin_orbit_coupling_included": true, "bare_ionisation_energy_eV": 4.57, "bare_electron_affinity_eV": 4.11}, "film": {"formula": "RbCaF3", "space_group": "Pm-3m", "lattice_lengths_A": [4.438, 4.438, 4.438], "face": "(100)", "cells_in_the_ending": 1, "outer_planes_before_relaxing": "CaF₂, RbF at 2.2 Å", "on_the_relaxed_bare_face": "each element's outermost atom lies at a depth of 0.0 Å for F, 0.3 Å for Ca and 2.5 Å for Rb", "note": "The lattice lengths are the unstrained crystal's, and the bare levels the strained film's.", "hse06_gap_eV": 8.72, "r2scan_rvv10_gap_without_spin_orbit_coupling_eV": 7.38, "spin_orbit_coupling_included": true, "bare_ionisation_energy_eV": 8.53, "bare_electron_affinity_eV": -0.18}, "fit": "3 cells of RbCaF₃(100) on 1 of In₄Te₃(010), with [010] along [001], in 57.1 Å² and 117 atoms; the film is strained by +0.3% and −3.6% in the plane and +0.8% along its normal", "values": {"valence_offset_eV": -5.49, "conduction_offset_eV": 2.76, "work_of_separation_J_per_m2": 0.26, "shortest_distance_across_A": 2.7, "interface_dipole_eV": -1.53, "alignment": "straddling (type I), with the lower conduction edge in In₄Te₃ and the higher valence edge in In₄Te₃"}, "standard_errors": {}, "definitions": {"valence_offset_eV": "The film's valence edge less the substrate's.", "conduction_offset_eV": "The film's conduction edge less the substrate's.", "work_of_separation_J_per_m2": "The energy to part the interface into two relaxed slabs, with the film still strained.", "shortest_distance_across_A": "The shortest distance between an atom of the substrate and one of the film.", "interface_dipole_eV": "How far joining raises the film's levels against the substrate's, from where a common vacuum level puts them."}, "search": ["the learned potential PET-MAD, with D3's dispersion, relaxed 32 placings of 2 pairs of endings, and has a work of separation of 0.30 J/m² for this one", "In₄Te₃ ends, before relaxing and in one cell of its face, in InTe, In at 1.8 Å, Te at 2.7 Å", "RbCaF₃ ends, before relaxing and in one cell of its face, in CaF₂, RbF at 2.2 Å"], "other_endings": ["in the same DFT with RbCaF₃ ending in RbF, CaF₂ at 2.2 Å, which ranks 0.04 J/m² behind: valence offset −5.49 eV, conduction offset +2.76 eV, dipole −1.69 eV and work of separation 0.21 J/m², with a bare ionisation energy of 8.38 eV for RbCaF₃ and F–In nearest across (its joined cell's furthest atom, of F, moved 0.58 Å)"], "bonding": "shortest distance across 2.70 Å (F–In, the film's atom first); contacts within 1.17 times their covalent radii and 0.7 Å of both atoms' shortest: Ca–Te 3.5 per nm² at 3.63–3.64 Å", "structure": {"cell_A": [[4.45, 0.0, 0.0], [0.0, 12.834, 0.0], [0.0, 0.0, 64.0]], "symbols": "Te In In Te In In Te Te In In Te Te In In In In Te Te In In Te Te In In Te Te In In In In Te Te In In Te Te In In Te In In Te Rb F Ca F F Rb F Ca F F Rb F Ca F F Rb F Ca F F Rb F Ca F F Rb F Ca F F Rb F Ca F F Rb F Ca F F Rb F Ca F F Rb F Ca F F Rb F Ca F F Rb F Ca F F Rb F Ca F F Rb F Ca F F Rb F Ca F F", "substrate_atoms": 42, "positions_from_the_learned_potential_A": [[4.45, 8.24, 7.75], [4.45, 11.35, 8.17], [2.22, 8.19, 9.51], [2.22, 10.95, 10.53], [2.23, 6.76, 11.9], [4.45, 10.9, 12.49], [2.23, 1.77, 12.3], [0.01, 8.15, 13.26], [2.22, 4.37, 13.42], [0.01, 0.58, 13.76], [0.0, 4.62, 15.29], [2.22, 10.92, 15.6], [2.22, 7.76, 15.68], [0.0, 1.87, 16.23], [0.0, 10.96, 17.39], [2.22, 5.08, 17.94], [2.22, 1.91, 18.02], [0.0, 8.21, 18.33], [0.0, 12.51, 19.71], [2.22, 8.41, 20.2], [0.0, 4.66, 20.37], [2.22, 11.08, 21.14], [0.0, 1.99, 21.31], [2.22, 6.1, 21.8], [2.22, 1.8, 23.18], [0.0, 8.33, 23.49], [0.0, 11.5, 23.56], [2.22, 4.54, 24.12], [2.22, 8.29, 25.28], [0.0, 1.34, 25.83], [0.0, 4.51, 25.91], [2.22, 11.04, 26.22], [2.22, 6.93, 27.72], [4.45, 10.77, 28.08], [2.23, 1.81, 28.22], [4.45, 8.18, 29.17], [2.21, 4.53, 29.19], [0.01, 0.37, 29.52], [4.44, 4.59, 31.08], [4.45, 1.82, 31.89], [2.21, 4.97, 33.94], [2.22, 1.61, 33.67], [2.22, 0.87, 56.07], [4.45, 11.57, 56.25], [4.44, 11.56, 54.03], [2.21, 11.56, 54.01], [4.42, 0.87, 53.99], [2.21, 0.87, 51.77], [4.45, 11.57, 51.79], [4.45, 11.57, 49.56], [2.22, 11.57, 49.56], [4.45, 0.87, 49.56], [2.22, 0.87, 47.32], [4.45, 11.57, 47.32], [4.45, 11.57, 45.09], [2.22, 11.57, 45.09], [4.45, 0.87, 45.09], [2.22, 0.87, 42.85], [4.45, 11.57, 42.85], [4.45, 11.57, 40.61], [2.22, 11.57, 40.61], [4.45, 0.87, 40.61], [2.22, 0.83, 38.45], [4.44, 11.43, 38.37], [4.44, 11.59, 36.18], [2.22, 11.56, 36.32], [0.0, 0.91, 36.6], [2.22, 9.43, 56.07], [4.45, 7.29, 56.25], [4.44, 7.29, 54.03], [2.21, 7.28, 54.01], [4.42, 9.43, 53.99], [2.21, 9.42, 51.77], [4.45, 7.29, 51.79], [4.45, 7.29, 49.56], [2.22, 7.29, 49.56], [4.45, 9.43, 49.56], [2.22, 9.43, 47.32], [4.45, 7.29, 47.32], [4.45, 7.29, 45.09], [2.22, 7.29, 45.09], [4.45, 9.43, 45.09], [2.22, 9.43, 42.85], [4.45, 7.29, 42.85], [4.45, 7.29, 40.61], [2.22, 7.29, 40.61], [4.45, 9.43, 40.61], [2.22, 9.46, 38.38], [4.44, 7.16, 38.33], [4.44, 7.22, 36.15], [2.21, 7.02, 36.2], [4.43, 9.38, 36.06], [2.22, 5.15, 56.07], [4.45, 3.01, 56.25], [4.44, 3.01, 54.03], [2.21, 3.01, 54.01], [4.42, 5.15, 53.99], [2.21, 5.14, 51.77], [4.45, 3.01, 51.79], [4.45, 3.01, 49.56], [2.22, 3.01, 49.56], [4.45, 5.15, 49.56], [2.22, 5.15, 47.32], [4.45, 3.01, 47.32], [4.45, 3.01, 45.09], [2.22, 3.01, 45.09], [4.45, 5.15, 45.09], [2.22, 5.15, 42.85], [4.45, 3.01, 42.85], [4.45, 3.01, 40.61], [2.22, 3.01, 40.61], [4.45, 5.15, 40.61], [2.22, 5.17, 38.62], [4.44, 3.26, 38.36], [4.44, 3.04, 36.18], [2.22, 3.54, 36.36], [4.44, 5.12, 35.28]], "relaxed_positions_A": [[4.45, 8.24, 7.75], [4.45, 11.35, 8.17], [2.22, 8.19, 9.51], [2.22, 10.95, 10.53], [2.23, 6.76, 11.9], [4.45, 10.9, 12.49], [2.23, 1.77, 12.3], [0.01, 8.15, 13.26], [2.22, 4.37, 13.42], [0.01, 0.58, 13.76], [0.0, 4.62, 15.29], [2.22, 10.92, 15.6], [2.22, 7.76, 15.68], [0.0, 1.87, 16.23], [0.0, 10.96, 17.39], [2.22, 5.08, 17.94], [2.22, 1.91, 18.02], [0.0, 8.21, 18.33], [0.0, 12.51, 19.71], [2.22, 8.41, 20.2], [0.0, 4.66, 20.37], [2.22, 11.08, 21.14], [0.0, 1.99, 21.31], [2.22, 6.1, 21.8], [2.22, 1.8, 23.18], [0.0, 8.33, 23.49], [0.0, 11.5, 23.56], [2.22, 4.54, 24.12], [2.22, 8.29, 25.28], [0.0, 1.34, 25.83], [0.0, 4.51, 25.91], [2.22, 11.04, 26.22], [2.22, 7.01, 27.77], [4.45, 10.81, 28.06], [2.22, 1.86, 28.24], [4.45, 8.27, 29.23], [2.22, 4.58, 29.17], [-0.0, 0.4, 29.52], [4.45, 4.66, 31.07], [4.45, 1.9, 31.85], [2.22, 4.95, 33.78], [2.22, 1.72, 33.65], [2.21, 0.86, 56.07], [4.44, 11.56, 56.26], [4.44, 11.55, 54.04], [2.21, 11.55, 54.02], [4.42, 0.86, 54.0], [2.21, 0.86, 51.77], [4.44, 11.56, 51.8], [4.44, 11.56, 49.57], [2.22, 11.56, 49.57], [4.44, 0.86, 49.57], [2.22, 0.86, 47.33], [4.44, 11.56, 47.33], [4.44, 11.56, 45.09], [2.22, 11.56, 45.09], [4.44, 0.86, 45.09], [2.22, 0.86, 42.86], [4.44, 11.56, 42.86], [4.44, 11.56, 40.62], [2.22, 11.56, 40.62], [4.44, 0.86, 40.62], [2.22, 0.84, 38.4], [4.44, 11.43, 38.39], [4.44, 11.56, 36.2], [2.22, 11.53, 36.35], [-0.01, 0.89, 36.6], [2.21, 9.42, 56.07], [4.44, 7.28, 56.26], [4.44, 7.28, 54.04], [2.21, 7.27, 54.02], [4.42, 9.42, 54.0], [2.21, 9.41, 51.77], [4.44, 7.28, 51.8], [4.44, 7.28, 49.57], [2.22, 7.28, 49.57], [4.44, 9.42, 49.57], [2.22, 9.42, 47.33], [4.44, 7.28, 47.33], [4.44, 7.28, 45.09], [2.22, 7.28, 45.09], [4.44, 9.42, 45.09], [2.22, 9.42, 42.86], [4.44, 7.28, 42.86], [4.44, 7.28, 40.62], [2.22, 7.28, 40.62], [4.44, 9.42, 40.62], [2.22, 9.42, 38.33], [4.44, 7.12, 38.36], [4.44, 7.19, 36.16], [2.22, 7.05, 36.34], [4.44, 9.35, 36.19], [2.21, 5.14, 56.07], [4.44, 3.0, 56.26], [4.44, 3.0, 54.04], [2.21, 3.0, 54.02], [4.42, 5.14, 54.0], [2.21, 5.13, 51.77], [4.44, 3.0, 51.8], [4.44, 3.0, 49.57], [2.22, 3.0, 49.57], [4.44, 5.14, 49.57], [2.22, 5.14, 47.33], [4.44, 3.0, 47.33], [4.44, 3.0, 45.09], [2.22, 3.0, 45.09], [4.44, 5.14, 45.09], [2.22, 5.14, 42.86], [4.44, 3.0, 42.86], [4.44, 3.0, 40.62], [2.22, 3.0, 40.62], [4.44, 5.14, 40.62], [2.22, 5.16, 38.6], [4.44, 3.25, 38.4], [4.44, 3.02, 36.22], [2.22, 3.37, 36.52], [4.44, 5.08, 35.3]], "largest_force_eV_per_A": 0.01}, "notes_on_the_results": {"warnings": ["In the slab of RbCaF₃, the elements' potentials have shifted from the bulk's by amounts that differ by 0.28 eV, and their mean places its edges."]}, "run_times": ["structure search with the learned potential PET-MAD and D3 (117 atoms): 256 s on 16 vCPUs (AMD EPYC).", "r²SCAN+rVV10 potentials and edges of a bulk crystal in our DFT code, 2 runs (5 to 28 atoms): 3 to 22 s each on 16 vCPUs (AMD EPYC, Intel Xeon).", "HSE06 band edges of a bulk crystal in our DFT code (28 atoms): 15 s on 60 vCPUs (AMD EPYC).", "HSE06 band edges of a bulk crystal in our DFT code (5 atoms): 7 s on 16 vCPUs (Intel Xeon).", "r²SCAN+rVV10 relaxation of a slab in our DFT code, 5 runs (42 to 117 atoms): 88 to 2,924 s each on 16 vCPUs (AMD EPYC, Intel Xeon).", "r²SCAN+rVV10 single point of a slab in our DFT code, 5 runs (42 to 117 atoms): 47 to 181 s each on 16 vCPUs (AMD EPYC, Intel Xeon)."]}